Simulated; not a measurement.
{"series": "Thermal ALD from MoF6 and SiH2I2", "what_changes": "the film or its face", "about": "These values are gathered from the members' own records, and the series may have further members that aren't given here. A pair of members is compared in the methods that have both. The methods disagree on it if two put it in opposite orders, each by more than any stated margin, and it's otherwise too close to tell if one is within that margin. Signs are counted likewise. A percentage is null where the mean size is within the margin. Agreement between methods doesn't show that they're right.", "quantities": [{"quantity": "the lowest temperature at which the film grows, limited or not, in K", "methods_and_checks": ["Our own mean-field simulations of thermal ALD on one face of the film, every 25 °C from 50 to 650 °C, with rate constants from plane-wave DFT: rev-vdW-DF2's structures and vibrations, and each functional's single points. Doses are 10 Pa of the precursor for 2 s and 100 Pa of each co-reactant for 10 s. optB88-vdW is close kin to rev-vdW-DF2, and RPBE has no dispersion, which can give a molecule a false barrier to landing. The model has only the film's own surface and buries free carbon only where a quantity says so, so it can miss the decomposition that ends a real window. It assumes that by-products never return, so that an uphill cycle can run, that a dose of Si or B limits itself, and that just one layer of a compound film can react in a cycle, and mixes freely. It also assumes that H and a co-reactant's own species don't crowd the precursor's, though in DFT's layers they do. Many windows rest on that, so a note gives rev-vdW-DF2's value with shared crowding where it differs. Each cycle has its own list of steps, whose choice can change a carbon-bearing precursor's growth hundreds of times, and decide whether there is any. A full layer can jam, since a step's products need their whole size in it, which can give a false lack of growth. Growth can be very sensitive to those sizes: making one residue 7% smaller cut one cycle's a hundredfold, and giving fragments that differ only in H their own sizes, in place of one, moved some onsets by over 200 K, in several functionals alike. Growth counts as the film's where it's near its composition, the precursor doesn't go on depositing with its residues, and no one foreign solid stays favoured, with over one atom a nm² of its foreign elements on the face, through all the doses (in unlimited growth, the precursor's) of the last cycle, or of most of the last ones where they swing. One usually is after some dose, so a real film may be impure. Growth doesn't count as self-limited where a longer dose of the precursor, or of a co-reactant with Al or Zn, was found to raise the deposit steeply, to several layers. All four functionals put every checked deposition from a halide, a carbonyl or RuO4 too far uphill, by about half of its enthalpy's mean size, so a lack of growth, or etching, may be false even where they agree. This model missed our pass mark against published processes (70% of each outcome right, and temperatures within 50 K, better than guessing their median and 75% in order). So did an earlier version, whose cases guided its changes. It ran at its own doses, on flat faces, and is fitted to no case, but wasn't built blind to any. Growth counted, self-limited or not, at any temperature that the paper tried, unless one foreign solid stayed favoured. The figures are rev-vdW-DF2's. Its new cases are too few for a pass. Of 6 processes that grew the metal, it grew it in 3, but all of those are just old cases with one more dose. In 6 that grew an oxide or a nitride, it grew no metal, but nothing else either. For 7 precursors, its temperatures of decomposition were a mean 219 K from the published ones (42% of the absolute temperature; +162 K with its sign), or 120 K (23%; +40 K) if their carbon can become graphite, against 85 K for guessing their median. Many of the published ones are only upper bounds, and one is disputed. On the old cases, which are no test of the changes, it grew the metal in 19 of the 24 that did (RPBE in 4, and rev-vdW-DF2 in 2 if every adsorbate crowds every other), and wrongly in 3 of the 11 that didn't. It was off by 78 K (16%; +58 K) in 18 lowest reported temperatures of growth, against 47 K for guessing, and by 267 K (50%; +255 K) in 8 of decomposition, or 126 K (24%; +37 K) with graphite, against 86 K. Temperatures outside 50 to 650 °C count as those ends, and without graphite 9 of the 15 precursors didn't decompose below 650 °C. Most of the processes that grew the metal burn the ligands of Ru, Rh or Ir, and none confirms the model's growth from a chloride, or of a silicide or an aluminide. The model also missed our pass mark on published processes for Co, Cu, Ni, Pt, W and four nitrides, with no silicide or aluminide among them. They were listed beforehand, but the model was then changed after runs on closely related cycles, and a few weren't calculated. In rev-vdW-DF2 it grew the metal in 13 of 15 that did (7 if every adsorbate crowds every other, and 4 in RPBE), though two of those were only a Cu precursor's own decomposition. The count stayed at 13 until more of nitrogen's steps were added, which made it 14, but that came after these results had been seen, so the gain is no test. It grew the metal in just 2 of 12 more that had been set aside as poorer tests. It grew a conducting nitride in 2 of 10 that did, and only from 450 °C. Of 28 that gave an oxide, another nitride or nothing, it wrongly grew the conductor in 11 (4 with that crowding), and nothing in 14. With O₂ or O₃ as the only co-reactant, all 12 processes of Co, Cu, Ni and W really gave oxides, but it gave the metal in 7. It was off by a mean 122 K (23% of the absolute temperature; +89 K with its sign) in 11 lowest reported temperatures of growth, most of all on the nitrides, against 79 K for guessing their median. In 11 temperatures of decomposition, many only bounds and none on Cu or Ni, it was off by 264 K (51%; +264 K), or 135 K (26%; +84 K) with graphite, against 66 K. Those figures count as 650 °C the 2 that didn't grow below that, and the 7 that didn't decompose (1 with graphite)."], "members": [{"member": "Mo₃Si(110)", "note": "None up to 923 K in rev-vdW-DF2, r²SCAN+rVV10, optB88-vdW and RPBE. MoF4 leaves as fast as its vapour pressure in the model allows at 225 °C in r²SCAN+rVV10. That rate is an upper bound, and the pressure can be several powers of ten off, so any etching, onset or end of growth there is unsure. In rev-vdW-DF2 at 175 to 400 °C a dose converts or removes nearly all of the main solid in the one layer within reach, so with a deeper reach it might go on. Near or below the simulated amounts of F*, DFT's layers rebuild the face or react, so their saturation is unsure, and a real face may go on reacting."}, {"member": "Mo₅Si₃(110)", "note": "None up to 923 K in rev-vdW-DF2, r²SCAN+rVV10, optB88-vdW and RPBE. Near or below the simulated amounts of F*, DFT's layers rebuild the face or react, so their saturation is unsure, and a real face may go on reacting."}, {"member": "hexagonal MoSi₂(10-11)", "note": "None up to 923 K in RPBE. With shared crowding, 673 K. At 250 to 275 °C in r²SCAN+rVV10 the cycles don't settle, but swing, and their mean is given. Such swings need the model's uniform layer, and may not be real. In rev-vdW-DF2 at 275 to 400 °C a dose converts or removes nearly all of the main solid in the one layer within reach, so with a deeper reach it might go on. Near or below the simulated amounts of F* and I*, DFT's layers rebuild the face or react, so their saturation is unsure, and a real face may go on reacting.", "rev-vdW-DF2": 623.0, "r²SCAN+rVV10": 723.0, "optB88-vdW": 623.0}, {"member": "tetragonal MoSi₂(110)", "note": "With shared crowding, 373 K. At 250 °C rev-vdW-DF2 favours solid MoF3 after MoF6, by 0.34 eV an atom. The model keeps such atoms on top, for another dose to remove, so a real film may be less pure, or that solid. MoF4 or MoF5 leaves as fast as its vapour pressure in the model allows at 100 to 125 °C in rev-vdW-DF2; 50 to 75 °C in r²SCAN+rVV10; 50 °C in optB88-vdW. That rate is an upper bound, and the pressure can be several powers of ten off, so any etching, onset or end of growth there is unsure. In rev-vdW-DF2 at 100 to 400 °C a dose converts or removes nearly all of the main solid in the one layer within reach, so with a deeper reach it might go on. Near or below the simulated amounts of F*, DFT's layers rebuild the face or react, so their saturation is unsure, and a real face may go on reacting.", "rev-vdW-DF2": 348.0, "r²SCAN+rVV10": 523.0, "optB88-vdW": 348.0, "RPBE": 398.0}, {"member": "tetragonal MoSi₂(112)", "note": "None up to 923 K in RPBE. With shared crowding, 748 K. Near or below the simulated amounts of F*, DFT's layers rebuild the face or react, so their saturation is unsure, and a real face may go on reacting.", "rev-vdW-DF2": 798.0, "r²SCAN+rVV10": 873.0, "optB88-vdW": 798.0}], "agreement": {"all methods but RPBE": {"on_each_member's_sign": {"agree": 3, "disagree": 0}, "on_each_pair's_order": {"agree": 3, "disagree": 0}}, "all methods": {"on_each_member's_sign": {"agree": 3, "disagree": 0}, "on_each_pair's_order": {"agree": 3, "disagree": 0}}, "r²SCAN+rVV10 against rev-vdW-DF2": {"on_each_member's_sign": {"agree": 3, "disagree": 0}, "on_each_pair's_order": {"agree": 3, "disagree": 0}, "mean_difference": 117.0, "mean_absolute_difference_as_percent_of_the_mean_size": 19.8, "mean_absolute_difference_in_changes_between_members_as_percent_of_their_mean_size": 22.2}, "optB88-vdW against rev-vdW-DF2": {"on_each_member's_sign": {"agree": 3, "disagree": 0}, "on_each_pair's_order": {"agree": 3, "disagree": 0}, "mean_difference": 0.0, "mean_absolute_difference_as_percent_of_the_mean_size": 0.0, "mean_absolute_difference_in_changes_between_members_as_percent_of_their_mean_size": 0.0}}}, {"quantity": "the width of the film's window of self-limited growth up to 400 °C, in K (25 for each temperature in it)", "methods_and_checks": ["Our own mean-field simulations of thermal ALD on one face of the film, every 25 °C from 50 to 650 °C, with rate constants from plane-wave DFT: rev-vdW-DF2's structures and vibrations, and each functional's single points. Doses are 10 Pa of the precursor for 2 s and 100 Pa of each co-reactant for 10 s. optB88-vdW is close kin to rev-vdW-DF2, and RPBE has no dispersion, which can give a molecule a false barrier to landing. The model has only the film's own surface and buries free carbon only where a quantity says so, so it can miss the decomposition that ends a real window. It assumes that by-products never return, so that an uphill cycle can run, that a dose of Si or B limits itself, and that just one layer of a compound film can react in a cycle, and mixes freely. It also assumes that H and a co-reactant's own species don't crowd the precursor's, though in DFT's layers they do. Many windows rest on that, so a note gives rev-vdW-DF2's value with shared crowding where it differs. Each cycle has its own list of steps, whose choice can change a carbon-bearing precursor's growth hundreds of times, and decide whether there is any. A full layer can jam, since a step's products need their whole size in it, which can give a false lack of growth. Growth can be very sensitive to those sizes: making one residue 7% smaller cut one cycle's a hundredfold, and giving fragments that differ only in H their own sizes, in place of one, moved some onsets by over 200 K, in several functionals alike. Growth counts as the film's where it's near its composition, the precursor doesn't go on depositing with its residues, and no one foreign solid stays favoured, with over one atom a nm² of its foreign elements on the face, through all the doses (in unlimited growth, the precursor's) of the last cycle, or of most of the last ones where they swing. One usually is after some dose, so a real film may be impure. Growth doesn't count as self-limited where a longer dose of the precursor, or of a co-reactant with Al or Zn, was found to raise the deposit steeply, to several layers. All four functionals put every checked deposition from a halide, a carbonyl or RuO4 too far uphill, by about half of its enthalpy's mean size, so a lack of growth, or etching, may be false even where they agree. This model missed our pass mark against published processes (70% of each outcome right, and temperatures within 50 K, better than guessing their median and 75% in order). So did an earlier version, whose cases guided its changes. It ran at its own doses, on flat faces, and is fitted to no case, but wasn't built blind to any. Growth counted, self-limited or not, at any temperature that the paper tried, unless one foreign solid stayed favoured. The figures are rev-vdW-DF2's. Its new cases are too few for a pass. Of 6 processes that grew the metal, it grew it in 3, but all of those are just old cases with one more dose. In 6 that grew an oxide or a nitride, it grew no metal, but nothing else either. For 7 precursors, its temperatures of decomposition were a mean 219 K from the published ones (42% of the absolute temperature; +162 K with its sign), or 120 K (23%; +40 K) if their carbon can become graphite, against 85 K for guessing their median. Many of the published ones are only upper bounds, and one is disputed. On the old cases, which are no test of the changes, it grew the metal in 19 of the 24 that did (RPBE in 4, and rev-vdW-DF2 in 2 if every adsorbate crowds every other), and wrongly in 3 of the 11 that didn't. It was off by 78 K (16%; +58 K) in 18 lowest reported temperatures of growth, against 47 K for guessing, and by 267 K (50%; +255 K) in 8 of decomposition, or 126 K (24%; +37 K) with graphite, against 86 K. Temperatures outside 50 to 650 °C count as those ends, and without graphite 9 of the 15 precursors didn't decompose below 650 °C. Most of the processes that grew the metal burn the ligands of Ru, Rh or Ir, and none confirms the model's growth from a chloride, or of a silicide or an aluminide. The model also missed our pass mark on published processes for Co, Cu, Ni, Pt, W and four nitrides, with no silicide or aluminide among them. They were listed beforehand, but the model was then changed after runs on closely related cycles, and a few weren't calculated. In rev-vdW-DF2 it grew the metal in 13 of 15 that did (7 if every adsorbate crowds every other, and 4 in RPBE), though two of those were only a Cu precursor's own decomposition. The count stayed at 13 until more of nitrogen's steps were added, which made it 14, but that came after these results had been seen, so the gain is no test. It grew the metal in just 2 of 12 more that had been set aside as poorer tests. It grew a conducting nitride in 2 of 10 that did, and only from 450 °C. Of 28 that gave an oxide, another nitride or nothing, it wrongly grew the conductor in 11 (4 with that crowding), and nothing in 14. With O₂ or O₃ as the only co-reactant, all 12 processes of Co, Cu, Ni and W really gave oxides, but it gave the metal in 7. It was off by a mean 122 K (23% of the absolute temperature; +89 K with its sign) in 11 lowest reported temperatures of growth, most of all on the nitrides, against 79 K for guessing their median. In 11 temperatures of decomposition, many only bounds and none on Cu or Ni, it was off by 264 K (51%; +264 K), or 135 K (26%; +84 K) with graphite, against 66 K. Those figures count as 650 °C the 2 that didn't grow below that, and the 7 that didn't decompose (1 with graphite)."], "members": [{"member": "Mo₃Si(110)", "note": "MoF4 leaves as fast as its vapour pressure in the model allows at 225 °C in r²SCAN+rVV10. That rate is an upper bound, and the pressure can be several powers of ten off, so any etching, onset or end of growth there is unsure. In rev-vdW-DF2 at 175 to 400 °C a dose converts or removes nearly all of the main solid in the one layer within reach, so with a deeper reach it might go on. Near or below the simulated amounts of F*, DFT's layers rebuild the face or react, so their saturation is unsure, and a real face may go on reacting.", "rev-vdW-DF2": 0.0, "r²SCAN+rVV10": 0.0, "optB88-vdW": 0.0, "RPBE": 0.0}, {"member": "Mo₅Si₃(110)", "note": "Near or below the simulated amounts of F*, DFT's layers rebuild the face or react, so their saturation is unsure, and a real face may go on reacting.", "rev-vdW-DF2": 0.0, "r²SCAN+rVV10": 0.0, "optB88-vdW": 0.0, "RPBE": 0.0}, {"member": "hexagonal MoSi₂(10-11)", "note": "With shared crowding, 25 K. At 250 to 275 °C in r²SCAN+rVV10 the cycles don't settle, but swing, and their mean is given. Such swings need the model's uniform layer, and may not be real. In rev-vdW-DF2 at 275 to 400 °C a dose converts or removes nearly all of the main solid in the one layer within reach, so with a deeper reach it might go on. Near or below the simulated amounts of F* and I*, DFT's layers rebuild the face or react, so their saturation is unsure, and a real face may go on reacting.", "rev-vdW-DF2": 75.0, "r²SCAN+rVV10": 0.0, "optB88-vdW": 75.0, "RPBE": 0.0}, {"member": "tetragonal MoSi₂(110)", "note": "With shared crowding, 225 K. At 250 °C rev-vdW-DF2 favours solid MoF3 after MoF6, by 0.34 eV an atom. The model keeps such atoms on top, for another dose to remove, so a real film may be less pure, or that solid. MoF4 or MoF5 leaves as fast as its vapour pressure in the model allows at 100 to 125 °C in rev-vdW-DF2; 50 to 75 °C in r²SCAN+rVV10; 50 °C in optB88-vdW. That rate is an upper bound, and the pressure can be several powers of ten off, so any etching, onset or end of growth there is unsure. In rev-vdW-DF2 at 100 to 400 °C a dose converts or removes nearly all of the main solid in the one layer within reach, so with a deeper reach it might go on. Near or below the simulated amounts of F*, DFT's layers rebuild the face or react, so their saturation is unsure, and a real face may go on reacting.", "r²SCAN+rVV10": 175.0, "optB88-vdW": 325.0}, {"member": "tetragonal MoSi₂(112)", "note": "Near or below the simulated amounts of F*, DFT's layers rebuild the face or react, so their saturation is unsure, and a real face may go on reacting.", "rev-vdW-DF2": 0.0, "r²SCAN+rVV10": 0.0, "optB88-vdW": 0.0, "RPBE": 0.0}]}]}